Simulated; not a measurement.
{"formula": "Sr3Ni2Ge3", "space_group": "Cmcm", "property": "orbital make-up of the electronic states", "method": {"name": "r²SCAN, with Löwdin's projections of the states", "program": "our DFT code", "known_error": "In our tests on 61 crystals, our DFT code and VASP agreed within 0.05 eV on a centre and 1 point on a share nine times in ten, but another choice of orbitals often changes a share by 10 to 60% of itself, and typically moves a centre by 0.1 eV, or by 0.3 for an early metal's d and 0.7 for a metal's p."}, "notes": ["Our DFT code projects the states on free atoms' orbitals, made orthogonal by Löwdin's method, and our own script averages over energy, so counts and shares are approximate.", "A shell's centre is the mean energy of the middle 80% of its filled states, over all its element's atoms, and its marks are the means around their 10% and 90% points. Its count includes its share of the bonds, so a formally empty shell has one too.", "Energies are from the Fermi level, and states are counted down to −12 eV, or −17 for Ge 4s and Ge 4p. A shell may have gaps between its marks, so its centre is a mean and needn't be a level. Weight in a distant band can pull a mark far out, and the centre too.", "Densities of states are of both spins, and are converged to about 5%, except beside narrow peaks and in dips. Those at the Fermi level are averaged over about 0.1 eV, so beside a steep edge they take in its tail.", "The rest of the states lies in shells that aren't named, such as most elements' outer s, or in no orbital, as between the atoms. Most metals' empty p shells aren't projected on, so their neighbours' counts and shares take in part of that weight.", "The empty d shell of Sr is projected on for the shares, and not for the counts.", "The d shell of Sr is wide enough to take in part of the neighbours' states, so its weight at the Fermi level can be too high."], "values": {"filled_shells": {"Ni 3d": {"electrons_per_atom": 8.9, "centre_eV": -1.79, "lower_mark_eV": -2.8, "upper_mark_eV": -0.8}, "Ge 4s": {"electrons_per_atom": 1.7, "centre_eV": -8.28, "lower_mark_eV": -9.8, "upper_mark_eV": -5.0}, "Ge 4p": {"electrons_per_atom": 3.5, "centre_eV": -2.17, "lower_mark_eV": -4.1, "upper_mark_eV": -0.4}}, "states_at_the_fermi_level_per_eV_per_atom": 0.72, "mean_states_per_eV_per_atom_in_ranges_from_the_fermi_level": {"−1.5 to 0 eV": 0.86, "−0.3 to 0 eV": 0.75, "0 to 0.3 eV": 0.69, "0 to 1.5 eV": 0.47}, "shares_at_the_fermi_level_percent": {"Ge 4p": 36, "Sr 4d": 30, "Ni 3d": 24, "Ge 4s": 2, "the rest": 8}, "states_at_the_fermi_level_per_eV_per_atom_of_its_element": {"Sr 4d": 0.57, "Ni 3d": 0.7, "Ge 4s": 0.032, "Ge 4p": 0.69}}, "structure": {"cell": {"a": 4.234, "b": 11.692, "c": 14.909}, "sites": [["Sr", "4c", 0, 0.1396, 0.25], ["Sr", "8f", 0, 0.4312, 0.1058], ["Ni", "8f", 0, 0.2724, 0.6017], ["Ge", "4c", 0, 0.8315, 0.25], ["Ge", "8f", 0, 0.1689, 0.0412]], "relaxed_in": "r²SCAN", "starting_structure": "a guess, made by putting other elements into a known structure and scaling its cell"}, "ground_state": {"method": "r²SCAN", "program": "our DFT code", "energy_above_hull_meV_per_atom": 113, "magnetic_order": "none"}, "notes_on_the_results": {"notes": ["Within 1.5 eV of the Fermi level the density of states, per eV and atom and averaged over about 0.1 eV, is highest (1.98) at the lower end of that range. Within 1.5 eV of the Fermi level it is lowest (0.36) at +0.50 eV."]}, "run_times": {"this_property": ["Our DFT code, r²SCAN single point with density of states, 2 runs (16 atoms, 243 k-points, 1,445-point k-mesh for the density of states): 54 s to 2.3 min each on 16 vCPUs.", "Of these, the runs added for the analysis of the shells (methods run: r²SCAN) used 36 vCPU-minutes.", "Of these, the runs added for the analysis of the Fermi level (methods run: r²SCAN) used 14 vCPU-minutes.", "A calculation may also rest on runs that weren't added for it."]}}